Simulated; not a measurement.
{"property": "local vibrational modes of a defect", "host": "bixbyite Y₂O₃", "formula": "Y2O3", "defect": "Si on a site of Y paired with a vacancy of O", "symbol": "Si_Y–v_O", "charge": "+3", "space_group_of_the_host": "Ia-3", "series": ["Local modes of Si on a site of Y paired with another defect, in bixbyite Y₂O₃", "Local modes of Si_Y–v_O in bixbyite Y₂O₃, by charge", "Local modes of Si_Y–v_O(+3) across hosts"], "method": "Every value is calculated by DFT, and not measured, in the plane-wave PAW program VASP 6.6.1, and is in the meta-GGA r²SCAN unless it's under another method's name. The cell has 80 sites, on the lattice of r²SCAN in our DFT code, with one mean-value k-point, a cutoff of 500 eV and the PAW files O_GW_new, Si and Y_sv. Its charge has a uniform background, and its forces no correction for that. Each run began with a rough one in PBEsol, from neutral atoms, whose mismatch in charge can set off a BRMIX warning there. The form and spin that it starts from were the lowest at this charge in HSE06, in a search of many sites, shapes and spins in our DFT code, on an earlier build, in which this charge is stable for some Fermi levels. That leaves out states whose carrier spreads into the host's bands. Such a search misses a lower form in about 4% of cases. r²SCAN relaxed that start, and moved the light atom (Si#1) by ±0.02 Å along three axes. The other force constants began as the perfect supercell's in r²SCAN, with guessed springs for new bonds. Those that a local mode needs were then calculated, by further moves along it, until at least 95% of it lay along calculated moves. That analysis is by our own code. To compare methods, the screened hybrid HSE06 and the GGAs PBEsol and RPBE were each set to relax the defect in that cell, and to move it there along the highest of those modes, up to three (only the highest of a degenerate set), allowing for a small change in their shape. All keep that one lattice. Each method's own would change its values. There is no dispersion term, spin–orbit coupling, temperature or zero-point expansion of the lattice.", "lab_check": "For modes of heavier atoms, r²SCAN passed a check against 45 measured lines in semiconductors, with none in an oxide. It found no mode for one. Its harmonic values of the rest were 2.0% off on average and 9% at worst, and its changes between defects in one host were 8% off, with the right sign in 269 of the 270 that were over 3%. HSE06 was about 2% off, and PBEsol and RPBE 3 to 4% too low. Over both H and heavier atoms, 45 isotope shifts were 4.6% off. Most of the measured lines were read in abstracts, reviews and tables, and no mode in a gap of the host's bands was among them.", "known_error": "In 95 defects in oxides, nitrides and other crystals with wide gaps, a cell of about twice this size changed local modes by 0.5% on average and 2.6% at most, but for one that relaxed otherwise. A 2×2×2 k-mesh changed those of about 120 defects by 0.2% on average and 3% at most. Harder PAW files at 950 eV changed 115 defects' modes by 0.5% on average and 7% at most. Moving every atom changed three defects' by at most 0.2%. A mode near a band's edge can count as local in one cell and not in another, and one can be missed if it's weakly localised, above all in a gap, or if it lies mostly on a displaced neighbour. Under 1,000 cm⁻¹ HSE06's values, which come from its forces, are now and then rough. ", "definitions": "A local mode here lies outside the perfect crystal's phonon bands (over 1% above their top, or in a gap and 2.5% clear of them), and has at least 30% of its kinetic energy on the light atoms and their neighbours. The defect's other atoms may have modes of their own, which are given apart, and only where they were calculated and lie over 2% above the bands. The point group is that of the atoms within about 3 Å of the defect, to 0.05 Å. Modes that it makes degenerate are given as one, at their mean, since the cell's shape and its k-points can split them, and can lower the point group too. Wavenumbers are harmonic unless they're called anharmonic, and are for each element's commonest isotope. Whether a mode shows in infrared absorption or Raman scattering isn't calculated. A light atom's force constants and own wavenumbers are with every other atom held, along its three principal axes, and aren't lines of a spectrum. Its quartiles are those of the wavenumbers among which its kinetic energy along that axis is shared once all atoms move. Inside the host's bands these are rough, since they rest mostly on the perfect crystal's force constants, and are no sharp lines. A small v is a vacancy.", "structure_in_r²SCAN": {"shape": "One Si lies 0.34 Å from a 6-fold site of Y, with 4 O at 1.67 to 1.69 Å. A 4-fold site of O is empty, 2.46 Å from the Si.", "point_group": "C1", "atoms_Å": {"Si#1": "0.000 0.000 0.000", "O#2": "-0.927 -1.088 -0.864", "O#3": "1.012 0.879 -1.004", "O#4": "-0.903 0.936 1.067", "O#5": "1.027 -0.922 0.978"}, "largest_force_left_eV/Å": 0.008}, "electrons_in_r²SCAN": {"net_spin_μB": 0, "least_gap_within_one_spin_at_the_k_point_eV": 3.66, "energies_of_other_net_spins_above_it_unrelaxed_eV": {"2 μB": 3.82}}, "top_of_the_host's_phonon_bands_in_r²SCAN": "619 cm⁻¹, from the force constants of a perfect cell of 160 sites. Those lack the long-range field of the longest longitudinal optical waves, which may lie higher, or in a gap. Without that field a gap among the optical bands can also close, and a mode in it then isn't listed.", "local_modes": [{"r²SCAN_wavenumber_cm⁻¹": 816, "degeneracy": 1, "lies": "32% above the host's phonon bands", "shares_of_its_kinetic_energy": {"Si#1": 0.45, "O#2": 0.29, "O#3": 0.21}, "moves_for_a_longest_of_1": {"Si#1": "0.67 0.67 -0.02", "O#2": "-0.61 -0.66 -0.44", "O#3": "-0.51 -0.49 0.46", "O#4": "-0.09 -0.04 0.03", "O#5": "-0.04 -0.06 0.01"}, "changes_of_bonds_with_those_moves": {"Si#1–O#2": 1.79, "Si#1–O#3": -1.61}, "direction_of_Si#1's_move": "1° from a ⟨110⟩ direction", "isotopes_in_r²SCAN": [{"change": "³⁰Si in place of ²⁸Si at Si#1", "wavenumber_cm⁻¹": 804, "shift_cm⁻¹": -12.2}], "by_method_cm⁻¹": {"r²SCAN": 816, "HSE06": 824, "PBEsol": 789, "RPBE": 792}, "methods'_range_as_%_of_their_mean": 4.4}, {"r²SCAN_wavenumber_cm⁻¹": 803, "degeneracy": 1, "lies": "30% above the host's phonon bands", "shares_of_its_kinetic_energy": {"Si#1": 0.43, "O#3": 0.2, "O#2": 0.18, "O#4": 0.14}, "moves_for_a_longest_of_1": {"Si#1": "0.27 -0.27 -0.92", "O#2": "0.45 0.55 0.46", "O#3": "-0.52 -0.45 0.59", "O#4": "-0.39 0.39 0.49", "O#5": "0.01 -0.01 0.09"}, "changes_of_bonds_with_those_moves": {"Si#1–O#2": -1.35, "Si#1–O#3": -1.48, "Si#1–O#4": 1.62, "Si#1–O#5": 0.28}, "direction_of_Si#1's_move": "22° from a ⟨100⟩ direction", "isotopes_in_r²SCAN": [{"change": "³⁰Si in place of ²⁸Si at Si#1", "wavenumber_cm⁻¹": 792, "shift_cm⁻¹": -11.3}], "by_method_cm⁻¹": {"r²SCAN": 803, "HSE06": 811, "PBEsol": 774, "RPBE": 782}, "methods'_range_as_%_of_their_mean": 4.6}, {"r²SCAN_wavenumber_cm⁻¹": 769, "degeneracy": 1, "lies": "24% above the host's phonon bands", "motion": "It mainly stretches O#5–Si#1.", "shares_of_its_kinetic_energy": {"O#5": 0.63, "Si#1": 0.3}, "moves_for_a_longest_of_1": {"Si#1": "-0.34 0.31 -0.25", "O#2": "-0.04 -0.08 -0.02", "O#3": "0.08 0.04 -0.05", "O#5": "0.57 -0.56 0.60"}, "changes_of_bonds_with_those_moves": {"Si#1–O#4": -0.22, "Si#1–O#5": 1.52}, "direction_of_Si#1's_move": "7° from a ⟨111⟩ direction", "isotopes_in_r²SCAN": [{"change": "³⁰Si in place of ²⁸Si at Si#1", "wavenumber_cm⁻¹": 762, "shift_cm⁻¹": -6.6}, {"change": "¹⁸O in place of ¹⁶O at O#5", "wavenumber_cm⁻¹": 739, "shift_cm⁻¹": -30.3}], "by_method_cm⁻¹": {"r²SCAN": 769, "HSE06": 772, "PBEsol": 732, "RPBE": 747}, "methods'_range_as_%_of_their_mean": 5.2}, {"r²SCAN_wavenumber_cm⁻¹": 750, "degeneracy": 1, "lies": "21% above the host's phonon bands", "motion": "It mainly stretches O#4–Si#1.", "shares_of_its_kinetic_energy": {"O#4": 0.44, "O#3": 0.21, "O#2": 0.16, "Si#1": 0.12, "O#5": 0.03}, "moves_for_a_longest_of_1": {"Si#1": "0.25 -0.31 -0.03", "O#2": "-0.40 -0.36 -0.26", "O#3": "0.37 0.42 -0.41", "O#4": "-0.58 0.57 0.59", "O#5": "0.13 -0.14 0.19"}, "changes_of_bonds_with_those_moves": {"Si#1–O#2": 0.51, "Si#1–O#3": 0.68, "Si#1–O#4": 1.33}, "isotopes_in_r²SCAN": [{"change": "³⁰Si in place of ²⁸Si at Si#1", "wavenumber_cm⁻¹": 746, "shift_cm⁻¹": -4.2}, {"change": "¹⁸O in place of ¹⁶O at O#4", "wavenumber_cm⁻¹": 730, "shift_cm⁻¹": -20.0}]}], "light_atoms_in_r²SCAN": [{"atom": "Si#1", "neighbours_Å": {"O#2": 1.671, "O#3": 1.674, "O#4": 1.682, "O#5": 1.691}, "principal_axes": [{"axis": "0.75 0.58 -0.31", "force_constant_eV/Å²": 38.8, "own_wavenumber_cm⁻¹": 614, "quartiles_cm⁻¹": [330, 530, 820]}, {"axis": "-0.07 0.54 0.84", "force_constant_eV/Å²": 37.4, "own_wavenumber_cm⁻¹": 603, "quartiles_cm⁻¹": [320, 560, 800]}, {"axis": "-0.66 0.60 -0.45", "force_constant_eV/Å²": 31.5, "own_wavenumber_cm⁻¹": 554, "quartiles_cm⁻¹": [230, 480, 770]}]}], "bonds_by_method_Å": {"mean from Si#1 to O#2, O#3, O#4 and O#5": {"r²SCAN": 1.68, "HSE06": 1.677, "PBEsol": 1.693, "RPBE": 1.692}}, "host_crystal": {"primitive_cell_Å": ["5.3045 5.3045 5.3045", "5.3045 -5.3045 -5.3045", "-5.3045 5.3045 -5.3045"], "supercell_matrices": {"80 sites": [[1, 0, 1], [0, 1, 1], [-1, -1, 0]]}}, "run_times": ["r²SCAN relaxation, force constants and local modes, in VASP, in the small cell (79 atoms): 4,681 s on 16 vCPUs (AMD EPYC).", "HSE06 relaxation and displacements, in VASP, in the small cell (79 atoms): 6,516 s on 32 vCPUs (AMD EPYC).", "PBEsol relaxation and displacements, in VASP, in the small cell (79 atoms): 787 s on 16 vCPUs (Intel Xeon).", "RPBE relaxation and displacements, in VASP, in the small cell (79 atoms): 1,194 s on 16 vCPUs (AMD EPYC).", "r²SCAN single point at another spin, in VASP, in the small cell (79 atoms): 256 s on 16 vCPUs (AMD EPYC)."]}